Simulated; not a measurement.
{"formula": "AgRhGeS4", "space_group": "Imma", "property": "Seebeck coefficient against doping and temperature", "of": {"carriers": "holes"}, "method": {"name": "Boltzmann equation at a constant relaxation time, on HSE06's bands with spin–orbit coupling", "program": "The DFT code and BoltzTraP2 26.3.1", "known_error": "In our tests on 16 doped crystals with gaps under 1 eV in r²SCAN, it missed 66 measured coefficients by 20 μV/K in the median, and nine in ten by under 70. Our tests had bands that were fitted to HSE06's levels at fewer k-points."}, "notes": ["Each mass is that of one parabolic band with as many holes and the same conductivity or Seebeck coefficient.", "The values without an axis are for grains of all orientations side by side.", "While one sign of carrier conducts, the coefficient depends on how the relaxation time changes with energy, and not on its length. The second set of values has scattering in proportion to the density of states, which in doped crystals missed measurements by more, nearly always falling short, and sometimes had the wrong sign.", "Doping only moves the Fermi level in the static crystal's bands, which is crude at 10²¹ per cm³. Phonon drag and polarons are left out, and whether the crystal can be so doped or so heated isn't calculated.", "The remaining notes are on the crystal's structure and ground state.", "r²SCAN puts Cu's and Ag's filled d levels too high, so such a compound's gap is typically 0.6 to 1.1 eV too narrow, and can close."], "values": {"net_doping_per_cm3": [1e+18, 1e+19, 1e+20, 1e+21], "seebeck_coefficient_microvolt_per_K": {"300 K": [586, 390, 212, 94], "600 K": [720, 522, 328, 161], "900 K": [782, 585, 388, 202]}, "seebeck_coefficient_with_scattering_by_density_of_states_microvolt_per_K": {"300 K": [492, 297, 122, 32], "600 K": [616, 418, 228, 83], "900 K": [686, 494, 300, 132]}, "seebeck_coefficient_by_axis_microvolt_per_K": {"a": {"300 K": [568, 371, 190, 80], "600 K": [694, 496, 304, 144], "900 K": [761, 564, 368, 186]}, "b": {"300 K": [611, 415, 235, 95], "600 K": [733, 535, 340, 165], "900 K": [790, 593, 396, 207]}, "c": {"300 K": [592, 396, 220, 106], "600 K": [734, 536, 343, 173], "900 K": [794, 596, 399, 211]}}, "conductivity_over_relaxation_time_1e18_per_ohm_m_s": {"300 K": [0.025, 0.25, 2.3, 18], "600 K": [0.019, 0.19, 1.9, 17], "900 K": [0.016, 0.16, 1.6, 15]}, "conductivity_over_relaxation_time_by_axis_1e18_per_ohm_m_s": {"a": {"300 K": [0.032, 0.32, 2.9, 18], "600 K": [0.021, 0.21, 2.0, 16], "900 K": [0.016, 0.16, 1.5, 13]}, "b": {"300 K": [0.018, 0.18, 1.8, 17], "600 K": [0.017, 0.17, 1.7, 15], "900 K": [0.015, 0.15, 1.5, 14]}, "c": {"300 K": [0.024, 0.24, 2.2, 20], "600 K": [0.021, 0.2, 2.0, 19], "900 K": [0.018, 0.18, 1.8, 18]}}, "undoped_seebeck_coefficient_microvolt_per_K": {"900 K": -429}, "undoped_seebeck_coefficient_with_scattering_by_density_of_states_microvolt_per_K": {"900 K": -822}, "undoped_seebeck_coefficient_by_axis_microvolt_per_K": {"a": {"900 K": -499}, "b": {"900 K": -440}, "c": {"900 K": -341}}, "undoped_conductivity_over_relaxation_time_1e18_per_ohm_m_s": {"900 K": 0.0007}, "undoped_conductivity_over_relaxation_time_by_axis_1e18_per_ohm_m_s": {"a": {"900 K": 0.00076}, "b": {"900 K": 0.00064}, "c": {"900 K": 0.00069}}, "undoped_carriers_of_each_sign_per_cm3": {"900 K": 1.1e+16}, "fermi_level_below_the_valence_band_top_eV": {"300 K": [-0.11, -0.04, 0.02, 0.13], "600 K": [-0.29, -0.17, -0.04, 0.11], "900 K": [-0.5, -0.32, -0.14, 0.06]}, "conductivity_mass_in_electron_masses": {"300 K": [1.1, 1.1, 1.2, 1.5], "600 K": [1.5, 1.5, 1.5, 1.7], "900 K": [1.7, 1.7, 1.7, 1.9]}, "seebeck_mass_in_electron_masses": {"300 K": [2.0, 2.1, 2.3, 3.4], "600 K": [2.9, 2.9, 3.0, 3.4], "900 K": [3.1, 3.1, 3.2, 3.3]}, "highest_power_factor_over_relaxation_time_1e10_W_per_m_K2_s": {"300 K": 16, "600 K": 44, "900 K": 61}, "doping_at_that_power_factor_per_cm3": {"300 K": 1e+21, "600 K": 1e+21, "900 K": 1e+21}, "seebeck_coefficient_at_that_power_factor_microvolt_per_K": {"300 K": 94, "600 K": 161, "900 K": 202}, "with_a_coefficient_of_at_least_100_microvolt_per_K": {"highest_power_factor_over_relaxation_time_1e10_W_per_m_K2_s": {"300 K": 16}, "doping_at_that_power_factor_per_cm3": {"300 K": 8e+20}, "seebeck_coefficient_at_that_power_factor_microvolt_per_K": {"300 K": 101}}, "gap_of_these_bands_eV": 1.52}, "structure": {"cell": {"a": 7.206, "b": 7.272, "c": 10.053}, "sites": [["Ag", "4e", 0, 0.25, 0.6177], ["Rh", "4a", 0, 0, 0], ["Ge", "4c", 0.25, 0.25, 0.25], ["S", "8h", 0, 0.0218, 0.2357], ["S", "8i", 0.2136, 0.25, 0.0132]], "relaxed_in": "r²SCAN", "starting_structure": "a guess, made by putting other elements into another crystal's structure, and relaxing or resizing it with learned potentials"}, "ground_state": {"method": "r²SCAN", "program": "dft", "energy_above_hull_meV_per_atom": 0, "magnetic_order": "none"}, "notes_on_the_results": {"notes": ["HSE06's levels were calculated at every k-point. A rough fit to them, from r²SCAN's bands, served only to choose the first of those k-points.", "The bands have a gap of 1.52 eV, against a gap of 0.99 eV in r²SCAN with spin–orbit coupling.", "Within 0.3 eV of their top, the valence bands have maxima at a point near k = (0, 0.22, 0) (2 valleys), at Γ (one valley, 0.14 eV lower) and at Γ (one valley, 0.18 eV lower). Here k is in the reciprocal axes of the conventional cell. Valleys with a barrier of under 15 meV between them count as one. Where two bands cross, the interpolation can make the crossing look like a valley.", "The sums count the calculated bands' states within 1.2 eV of the band edges, with BoltzTraP2's limit on the Fermi function's argument (fd._FD_XMAX) set to 60. For the second set, our script finds the mean squared velocity at each energy in bins of 0.005 meV, on up to eight randomly shifted k-meshes.", "BoltzTraP2 interpolated the bands from 214 k-points that symmetry leaves distinct, and misses further points near the edges by about 2 meV. As a check, the sums were repeated with those further points in the interpolation, with other random shifts. That changes the given tables of Seebeck coefficients and conductivities by 1% or less, with a coefficient's size taken as at least 86 μV/K and at most 500.", "The undoped values hang on the gap, and the coefficient above all on the assumption that electrons and holes have the same relaxation time. At 900 K they hold only for a perfect crystal, since a real one's defects can outnumber so few carriers. At 300 and 600 K so few carriers cross the gap that they aren't given.", "The highest power factor is sought among the dopings of 10¹⁷ to 10²¹ per cm³ that give the coefficient the carriers' own sign, and leave the Fermi level within 0.5 eV of the gap. At 300, 600 and 900 K it is still rising at one of those limits. At 300 K its coefficient is under 100 μV/K in size, so the carriers' own conduction of heat would leave a poor thermoelectric."]}, "run_times": {"this_property": ["r²SCAN+SOC single point with band energies, 9 runs (14 atoms, 48 k-points): from 10 s (bands at 6 k-points) to 31 s (bands at 64 k-points) on 16 vCPUs (AMD EPYC), summing to 3.3 min.", "Gaussian-process model of a hybrid's correction to the bands, 5 runs: 2 to 3 s each on 4 vCPUs (AMD EPYC), summing to 12 s.", "HSE06+SOC single point with band energies, 4 runs (14 atoms, 16 k-points, light settings): from 81 s (bands at 12 k-points) to 2.3 min (bands at 18 k-points) on 16 vCPUs (AMD EPYC), summing to 6.8 min.", "HSE06+SOC single point with band energies, 5 runs (14 atoms, 16 k-points, light settings): from 3.5 min (bands at 17 k-points) to 21 min (bands at 90 k-points) on 16 vCPUs (Intel Xeon), summing to 67 min.", "BoltzTraP2, band interpolation and Boltzmann transport, 2 runs (14 atoms, 11 bands): 23 s (242 irreducible k-points) and 27 s (214 irreducible k-points) on 4 vCPUs (Intel Xeon).", "BoltzTraP2, band interpolation and search for valleys (14 atoms, 11 bands, 214 irreducible k-points): 4 s on 4 vCPUs (Intel Xeon).", "Together these used 21 vCPU-hours."]}}